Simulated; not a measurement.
{"material": "Fm-3m VH₂(110) on Ia-3 Gd₂O₃(110)", "family": "metals on semiconductors and insulators", "design": {"substrate": "Gd2O3", "film": "VH2", "fit": 1}, "method": "One abrupt interface between two stoichiometric slabs in vacuum, at 0 K, with the film strained to the substrate. Indices are on the axes of each space group's standard setting. Each crystal was relaxed beforehand in r²SCAN+rVV10 in VASP. The learned potential PET-MAD ranked its faces and endings, and with D3 chose the arrangement, and but for magnetic metals and some other magnets set the film's thinning and inner displacements and each slab's far face, which DFT holds as they are. r²SCAN+rVV10 in our DFT code (PAW, 480 eV, dipole correction) relaxed up to 6 Å on each side of the interface, and the same atoms of each slab alone, for up to three pairs of endings. The values are those of the pair with the highest work of separation less the cost of its two cuts, which is the potential's less what the bare slabs gain in DFT. Band edges are those of the unstrained bulk crystals in HSE06, plus any spin–orbit shift from r²SCAN in VASP, lined up by the atoms' potentials in each slab's middle, and followed to the interface along any field there.", "check_against_measurements": {"summary": "The barriers were compared with published measurements on 249 pairs, whatever face was measured and with a pair's two barriers related by its measured gap, and were 0.45 eV off for electrons and 0.53 for holes (root mean square), with the largest misses on wide gaps. Their differences between two substrates under one metal beat predicting none, though for electrons only narrowly without the gaps of over 5 eV, but those between two metals on one substrate didn't: they were 0.44 eV off against 0.38, though 70% of those measured at 0.2 eV or more had the right sign. The works were compared with those of 62 pairs, mostly from liquid drops on ceramics or glass and then raised by 28% (the median by which the solid metals' calculated surface energies exceed their liquids' measured surface tensions), and were 0.76 J/m² too high on average, most of all on nitrides, SiC and diamond, and their differences were worse than predicting none (1.04 against 0.54 J/m²). The dipole is unchecked. Where two metals' barriers were calculated to differ by 0.65 eV or more, the measured difference was typically a third of that, so a ranking of metals is the calculation's, and may not hold in real contacts. The 25 electron barriers that were calculated at 0.6 eV or less, with 1.5 eV or more for holes, were 0.5 eV too low on average. About a fifth of the library was added after this comparison: most of its magnets, ordered alloys and semimetals, every crystal of over 24 atoms, and those with Pr, Nd or a noble gas. Eleven electron barriers with those metals, seven of them Cr's, were then 0.77 eV off, or 0.43 without Cr on BN, which was 2.2 eV too low. Three more were stopped unfinished.", "properties": {"electron barrier": {"bar": "missed, with an error in a change of substrate of 0.63 eV, against a bar of 0.40 and 1.31 for predicting no change", "least_change_taken_as_resolved": "0.65 eV"}, "hole barrier": {"bar": "missed, with an error in a change of substrate of 0.80 eV, against a bar of 0.40 and 1.71 for predicting no change", "least_change_taken_as_resolved": "0.8 eV"}}, "failed": {"a barrier's change between two metals on one substrate": "an error of 0.44 eV, against a bar of 0.40 and 0.38 for predicting no change", "work of separation": "an error in a change of 1.04 J/m², against a bar of 0.45 and 0.54 for predicting no change"}}, "known_limit": "Against measurements of liquid metals on crystals with a gap, this method's works of separation did worse than predicting no change. They are those of ideal, clean faces, and can be many times the measured ones, above all on diamond, SiC and nitrides. Where our DFT code holds a lanthanide's 4f shell in the core, it uses pslibrary's PAW files with an added f projector. That projector was set by agreement with VASP, so a repeat in VASP isn't wholly independent.", "warnings": ["VH₂ is taken to have no magnetic order, and so has no spin here, whether or not r²SCAN would give it a moment.", "The 4f electrons of Gd are held in the core, as for a trivalent atom, by pslibrary's PAW files with an added f projector that was set by agreement with VASP.", "Only those faces of Gd₂O₃ that have small cells were tried, so it may have one of lower energy.", "Nothing tests how far the two crystals would react in time, or whether this interface could be grown. Other faces, endings or oxygen contents can give very different values."], "substrate": {"formula": "Gd2O3", "space_group": "Ia-3", "lattice_lengths_A": [10.717, 10.717, 10.717], "face": "(110)", "cells_in_the_ending": 1, "outer_planes_before_relaxing": "Gd₃O₃, GdO₃ at 0.4 Å, GdO₃ at 1.9 Å, Gd₃O₂ at 2.2 Å", "on_the_relaxed_bare_face": "each element's outermost atom lies at a depth of 0.0 Å for O and 0.0 Å for Gd", "hse06_gap_eV": 5.39, "r2scan_rvv10_gap_without_spin_orbit_coupling_eV": 4.34, "spin_orbit_coupling_included": true, "bare_ionisation_energy_eV": 5.69, "bare_electron_affinity_eV": 0.29}, "film": {"formula": "VH2", "space_group": "Fm-3m", "lattice_lengths_A": [4.182, 4.182, 4.182], "face": "(110)", "cells_in_the_ending": 1, "outer_planes_before_relaxing": "VH₂, VH₂ at 1.5 Å, VH₂ at 3.0 Å", "on_the_relaxed_bare_face": "each element's outermost atom lies at a depth of 0.0 Å for H and 0.4 Å for V", "note": "The lattice lengths are the unstrained crystal's, and the bare levels the strained film's.", "bare_work_function_eV": 3.78}, "fit": "6 cells of VH₂(110) on 1 of Gd₂O₃(110), with [1-14] along [1-1-1], in 81.2 Å² and 226 atoms; the film is strained by +4.6% and +4.6% in the plane and −3.5% along its normal", "values": {"electron_barrier_eV": 1.62, "hole_barrier_eV": 3.77, "work_of_separation_J_per_m2": 1.39, "shortest_distance_across_A": 1.93, "interface_dipole_eV": 1.86}, "standard_errors": {}, "definitions": {"electron_barrier_eV": "The substrate's conduction edge less the Fermi level.", "hole_barrier_eV": "The Fermi level less the substrate's valence edge.", "work_of_separation_J_per_m2": "The energy to part the interface into two relaxed slabs, with the film still strained.", "shortest_distance_across_A": "The shortest distance between an atom of the substrate and one of the film.", "interface_dipole_eV": "How far joining raises the film's levels against the substrate's, from where a common vacuum level puts them."}, "search": ["the learned potential PET-MAD, with D3's dispersion, relaxed 32 placings of 2 pairs of endings, and has a work of separation of 1.47 J/m² for this one", "Gd₂O₃ ends, before relaxing and in one cell of its face, in Gd₃O₃, GdO₃ at 0.4 Å, GdO₃ at 1.9 Å, Gd₃O₂ at 2.2 Å", "VH₂ ends, before relaxing and in one cell of its face, in VH₂, VH₂ at 1.5 Å, VH₂ at 3.0 Å", "the potential has no spin, and was given Y in place of Gd"], "other_endings": ["in the same DFT with Gd₂O₃ ending in GdO₃, Gd₃O₂ at 0.4 Å, O at 0.6 Å, Gd₃O₃ at 2.1 Å, which ranks 0.04 J/m² behind: electron barrier 1.49 eV, hole barrier 3.90 eV, dipole +1.79 eV and work of separation 1.35 J/m², with a bare ionisation energy of 5.90 eV for Gd₂O₃ and V–O nearest across (its joined cell's furthest atom, of V, moved 1.02 Å)"], "bonding": "shortest distance across 1.93 Å (V–O, the film's atom first); contacts within 1.17 times their covalent radii and 0.7 Å of both atoms' shortest: V–O 4.9 per nm² at 1.93–2.04 Å, H–Gd 9.9 per nm² at 2.25–2.54 Å", "structure": {"cell_A": [[9.281, 0.0, 0.0], [-3.094, 8.75, 0.0], [0.0, 0.0, 40.96]], "symbols": "O Gd O O Gd Gd O O Gd O Gd O O O Gd Gd O O O Gd O Gd O O Gd Gd O O Gd O Gd O O O Gd Gd O O O Gd O Gd O O Gd Gd O O Gd O Gd O O O Gd Gd O O O Gd O Gd O O Gd Gd O O Gd O Gd O O O Gd Gd O O O Gd O Gd O O Gd Gd O O Gd O Gd O O O Gd Gd O O O Gd V H H V H H V H H V H H V H H V H H V H H V H H V H H V H H V H H V H H V H H V H H V H H V H H V H H V H H V H H V H H V H H V H H V H H V H H V H H V H H V H H V H H V H H V H H V H H V H H V H H V H H V H H V H H V H H V H H V H H V H H V H H V H H", "substrate_atoms": 100, "positions_from_the_learned_potential_A": [[0.88, 4.3, 6.71], [4.34, 0.21, 6.91], [3.85, 2.33, 6.77], [6.72, 5.98, 6.94], [1.56, 2.26, 7.08], [4.66, 6.6, 7.1], [2.48, 7.08, 6.99], [-0.64, 2.02, 7.28], [-1.24, 4.23, 7.24], [2.29, 0.02, 7.31], [1.75, 5.41, 8.4], [5.31, 7.93, 8.62], [5.32, 0.85, 8.69], [4.09, 5.29, 8.68], [4.47, 3.04, 8.78], [-1.75, 7.35, 8.69], [6.68, 3.42, 8.91], [2.13, 3.16, 8.98], [-0.47, 5.47, 8.93], [7.56, 1.28, 9.01], [-0.74, 8.64, 10.33], [4.43, 6.73, 10.45], [2.1, 6.54, 10.41], [-0.47, 2.34, 10.58], [-1.54, 4.38, 10.67], [4.63, 0.0, 10.68], [6.66, 6.42, 10.73], [4.1, 2.22, 10.9], [1.75, 2.04, 10.89], [6.93, 0.08, 10.98], [-1.35, 7.52, 12.27], [6.68, 3.27, 12.34], [4.1, 5.64, 12.35], [-0.49, 5.32, 12.43], [1.74, 5.74, 12.5], [7.93, 1.37, 12.5], [2.08, 3.5, 12.58], [0.86, 7.94, 12.66], [0.86, 0.82, 12.67], [4.45, 3.42, 12.74], [3.95, 8.74, 14.08], [7.54, 4.51, 14.16], [-2.35, 6.8, 14.17], [3.83, 1.87, 14.3], [4.64, 6.56, 14.4], [1.55, 2.19, 14.4], [-0.74, 2.5, 14.49], [2.35, 6.32, 14.62], [1.74, 8.61, 14.64], [5.33, 4.38, 14.72], [7.93, 0.96, 16.05], [2.24, 3.55, 16.13], [-0.86, 5.19, 16.14], [1.01, 0.88, 16.22], [-1.74, 7.38, 16.29], [4.45, 3.01, 16.29], [0.49, 7.81, 16.36], [5.18, 7.49, 16.45], [5.7, 1.11, 16.46], [1.35, 5.61, 16.53], [5.45, 4.3, 17.87], [1.35, 2.32, 17.95], [8.27, 2.14, 17.96], [2.6, 6.7, 18.09], [4.64, 0.0, 18.19], [-1.55, 4.38, 18.19], [3.58, 2.05, 18.28], [-2.08, 6.61, 18.41], [4.83, 6.43, 18.42], [0.74, 4.45, 18.51], [4.85, 3.15, 19.81], [0.5, 7.66, 19.94], [0.99, 1.24, 19.86], [5.69, 0.94, 20.04], [7.9, 1.35, 20.0], [1.76, 5.75, 20.02], [5.15, 7.87, 20.11], [7.06, 3.58, 20.14], [3.94, 5.18, 20.24], [-1.76, 7.82, 20.2], [0.92, 4.42, 21.65], [4.45, 0.1, 21.73], [3.77, 2.36, 21.67], [6.87, 6.3, 21.79], [1.52, 2.2, 21.82], [4.57, 6.58, 21.94], [2.33, 6.86, 22.09], [-0.67, 2.09, 22.0], [-1.38, 4.33, 22.03], [2.23, 0.05, 22.21], [1.65, 5.28, 23.56], [5.27, 8.2, 23.21], [5.38, 0.87, 23.8], [3.97, 5.08, 23.84], [4.46, 2.91, 23.66], [-1.95, 7.55, 23.54], [6.46, 3.32, 23.16], [1.79, 2.98, 23.96], [-0.54, 5.75, 23.91], [7.57, 1.43, 23.77], [4.51, 4.25, 33.78], [4.08, 2.46, 34.25], [1.85, 1.67, 34.25], [2.96, 2.06, 32.84], [1.59, 3.22, 32.67], [3.3, 3.82, 32.67], [4.51, 4.25, 31.35], [4.01, 2.43, 31.34], [1.92, 1.69, 31.34], [2.96, 2.06, 29.94], [1.45, 3.17, 29.94], [3.45, 3.87, 29.94], [4.52, 4.24, 28.41], [4.02, 2.47, 28.49], [1.89, 1.74, 28.53], [2.98, 2.08, 27.02], [1.49, 3.17, 27.1], [3.43, 3.95, 26.91], [4.15, 5.22, 25.76], [4.09, 2.07, 25.67], [2.3, 1.18, 25.45], [0.38, 2.79, 33.78], [-0.05, 1.0, 34.25], [7.0, 0.21, 34.25], [8.12, 0.6, 32.84], [6.75, 1.76, 32.67], [-0.82, 2.36, 32.67], [0.39, 2.79, 31.35], [-0.12, 0.97, 31.34], [7.08, 0.23, 31.34], [8.12, 0.6, 29.94], [6.61, 1.71, 29.94], [-0.68, 2.41, 29.94], [0.37, 2.8, 28.48], [-0.09, 1.02, 28.55], [7.06, 0.26, 28.54], [8.16, 0.67, 27.12], [6.61, 1.67, 27.11], [-0.56, 2.42, 26.93], [1.06, 2.39, 25.57], [0.07, 0.84, 25.54], [7.12, 0.23, 25.65], [5.54, 1.33, 33.78], [2.01, 8.29, 34.25], [-0.22, 7.5, 34.25], [0.9, 7.89, 32.84], [2.62, 0.3, 32.67], [4.34, 0.9, 32.67], [5.54, 1.33, 31.35], [1.94, 8.26, 31.34], [-0.14, 7.53, 31.34], [0.9, 7.89, 29.94], [2.48, 0.25, 29.94], [4.48, 0.95, 29.94], [5.55, 1.36, 28.55], [1.97, 8.29, 28.57], [-0.21, 7.48, 28.59], [0.84, 7.86, 27.17], [2.66, 0.34, 27.34], [4.44, 0.9, 27.2], [5.5, 1.01, 25.86], [1.8, 8.06, 25.65], [-0.23, 7.55, 25.73], [-1.68, 8.63, 33.78], [-2.11, 6.84, 34.25], [4.94, 6.04, 34.25], [6.06, 6.44, 32.84], [4.69, 7.59, 32.67], [-2.88, 8.2, 32.67], [-1.68, 8.62, 31.35], [-2.18, 6.8, 31.34], [5.01, 6.07, 31.34], [6.06, 6.44, 29.94], [4.54, 7.54, 29.94], [-2.74, 8.25, 29.94], [-1.68, 8.66, 28.57], [-2.16, 6.78, 28.53], [5.02, 6.03, 28.52], [6.04, 6.41, 27.04], [4.67, 7.66, 27.31], [6.37, 8.18, 27.29], [-1.62, 8.58, 26.23], [-2.15, 6.87, 25.69], [5.02, 6.72, 25.53], [3.48, 7.17, 33.78], [3.05, 5.38, 34.25], [0.82, 4.58, 34.25], [1.93, 4.98, 32.84], [0.56, 6.13, 32.67], [2.27, 6.74, 32.67], [3.48, 7.16, 31.35], [2.97, 5.35, 31.34], [0.89, 4.61, 31.34], [1.93, 4.98, 29.94], [0.42, 6.08, 29.94], [2.42, 6.79, 29.94], [3.5, 7.13, 28.57], [2.98, 5.31, 28.51], [0.87, 4.57, 28.5], [1.88, 4.98, 27.02], [0.39, 6.06, 27.09], [2.23, 6.75, 27.32], [3.39, 7.38, 26.19], [2.55, 5.87, 25.59], [0.79, 4.57, 25.68], [-0.65, 5.71, 33.78], [-1.08, 3.92, 34.25], [5.97, 3.13, 34.25], [7.09, 3.52, 32.84], [5.72, 4.67, 32.67], [-1.85, 5.28, 32.67], [-0.65, 5.71, 31.35], [-1.15, 3.89, 31.34], [6.04, 3.15, 31.34], [7.09, 3.52, 29.94], [5.57, 4.63, 29.94], [-1.71, 5.33, 29.94], [-0.66, 5.65, 28.53], [-1.15, 3.86, 28.47], [6.03, 3.16, 28.46], [7.1, 3.46, 26.94], [5.53, 4.62, 26.87], [-1.8, 5.25, 27.18], [-0.75, 5.61, 25.81], [-1.24, 3.88, 25.51], [6.19, 2.66, 25.54]], "relaxed_positions_A": [[0.88, 4.3, 6.71], [4.34, 0.21, 6.91], [3.85, 2.33, 6.77], [6.72, 5.98, 6.94], [1.56, 2.26, 7.08], [4.66, 6.6, 7.1], [2.48, 7.08, 6.99], [-0.64, 2.02, 7.28], [-1.24, 4.23, 7.24], [2.29, 0.02, 7.31], [1.75, 5.41, 8.4], [5.31, 7.93, 8.62], [5.32, 0.85, 8.69], [4.09, 5.29, 8.68], [4.47, 3.04, 8.78], [-1.75, 7.35, 8.69], [6.68, 3.42, 8.91], [2.13, 3.16, 8.98], [-0.47, 5.47, 8.93], [7.56, 1.28, 9.01], [-0.74, 8.64, 10.33], [4.43, 6.73, 10.45], [2.1, 6.54, 10.41], [-0.47, 2.34, 10.58], [-1.54, 4.38, 10.67], [4.63, 0.0, 10.68], [6.66, 6.42, 10.73], [4.1, 2.22, 10.9], [1.75, 2.04, 10.89], [6.93, 0.08, 10.98], [-1.35, 7.52, 12.27], [6.68, 3.27, 12.34], [4.1, 5.64, 12.35], [-0.49, 5.32, 12.43], [1.74, 5.74, 12.5], [7.93, 1.37, 12.5], [2.08, 3.5, 12.58], [0.86, 7.94, 12.66], [0.86, 0.82, 12.67], [4.45, 3.42, 12.74], [3.95, 8.74, 14.08], [7.54, 4.51, 14.16], [-2.35, 6.8, 14.17], [3.83, 1.87, 14.3], [4.64, 6.56, 14.4], [1.55, 2.19, 14.4], [-0.74, 2.5, 14.49], [2.35, 6.32, 14.62], [1.74, 8.61, 14.64], [5.33, 4.38, 14.72], [7.93, 0.96, 16.05], [2.24, 3.55, 16.13], [-0.86, 5.19, 16.14], [1.01, 0.88, 16.22], [-1.74, 7.38, 16.29], [4.45, 3.01, 16.29], [0.49, 7.81, 16.36], [5.18, 7.49, 16.45], [5.7, 1.11, 16.46], [1.35, 5.61, 16.53], [5.45, 4.3, 17.87], [1.35, 2.32, 17.95], [8.27, 2.14, 17.96], [2.6, 6.7, 18.09], [4.64, 0.0, 18.19], [-1.55, 4.38, 18.19], [3.58, 2.05, 18.28], [-2.08, 6.61, 18.41], [4.83, 6.43, 18.42], [0.74, 4.45, 18.51], [4.85, 3.14, 19.87], [0.5, 7.67, 19.97], [0.99, 1.25, 19.9], [5.68, 0.93, 20.06], [7.91, 1.35, 20.07], [1.74, 5.75, 20.09], [5.14, 7.84, 20.14], [7.06, 3.59, 20.18], [3.92, 5.17, 20.25], [-1.77, 7.81, 20.28], [0.91, 4.44, 21.73], [4.46, 0.1, 21.81], [3.79, 2.37, 21.76], [6.87, 6.31, 21.86], [1.52, 2.23, 21.91], [4.56, 6.5, 22.05], [2.33, 6.85, 22.15], [-0.69, 2.08, 22.07], [-1.38, 4.33, 22.13], [2.23, 0.04, 22.3], [1.65, 5.33, 23.74], [5.23, 8.19, 23.25], [5.36, 0.84, 23.96], [4.01, 5.08, 23.99], [4.39, 2.88, 23.83], [-1.99, 7.56, 23.68], [6.42, 3.3, 23.25], [1.76, 3.06, 24.03], [-0.59, 5.75, 24.04], [7.57, 1.42, 23.9], [4.52, 4.21, 33.99], [4.09, 2.42, 34.46], [1.86, 1.63, 34.46], [2.98, 2.02, 33.06], [1.61, 3.17, 32.89], [3.32, 3.78, 32.88], [4.52, 4.21, 31.57], [4.02, 2.39, 31.56], [1.93, 1.65, 31.56], [2.98, 2.02, 30.15], [1.46, 3.12, 30.15], [3.46, 3.83, 30.15], [4.54, 4.21, 28.66], [4.05, 2.43, 28.68], [1.91, 1.68, 28.73], [3.0, 2.03, 27.2], [1.52, 3.16, 27.29], [3.47, 3.93, 27.12], [4.18, 5.21, 25.95], [4.23, 2.17, 25.96], [2.44, 1.43, 25.59], [0.4, 2.75, 33.99], [-0.03, 0.96, 34.46], [7.02, 0.17, 34.46], [8.13, 0.56, 33.06], [6.76, 1.72, 32.89], [-0.81, 2.32, 32.88], [0.4, 2.75, 31.57], [-0.11, 0.93, 31.56], [7.09, 0.19, 31.56], [8.13, 0.56, 30.15], [6.62, 1.67, 30.15], [-0.66, 2.37, 30.15], [0.38, 2.75, 28.68], [-0.06, 0.98, 28.78], [7.05, 0.19, 28.78], [8.14, 0.67, 27.39], [6.62, 1.64, 27.3], [-0.5, 2.36, 27.06], [1.0, 2.49, 25.71], [0.46, 0.88, 24.97], [7.23, 0.2, 25.8], [5.55, 1.29, 33.99], [2.03, 8.25, 34.46], [-0.2, 7.46, 34.46], [0.92, 7.85, 33.06], [2.64, 0.26, 32.89], [4.35, 0.86, 32.88], [5.56, 1.29, 31.57], [1.96, 8.22, 31.56], [-0.13, 7.48, 31.56], [0.91, 7.85, 30.15], [2.49, 0.21, 30.15], [4.49, 0.91, 30.15], [5.57, 1.31, 28.74], [1.99, 8.24, 28.77], [-0.18, 7.45, 28.75], [0.88, 7.85, 27.31], [2.68, 0.28, 27.54], [4.47, 0.86, 27.36], [5.57, 0.89, 25.99], [1.82, 7.97, 25.73], [-0.29, 7.66, 25.85], [-1.66, 8.58, 33.99], [-2.1, 6.79, 34.46], [4.95, 6.0, 34.46], [6.07, 6.39, 33.06], [4.7, 7.55, 32.89], [-2.87, 8.15, 32.88], [-1.66, 8.58, 31.57], [-2.17, 6.76, 31.56], [5.03, 6.02, 31.56], [6.07, 6.39, 30.15], [4.56, 7.5, 30.15], [-2.73, 8.2, 30.15], [-1.66, 8.61, 28.77], [-2.14, 6.75, 28.72], [5.05, 5.98, 28.71], [6.05, 6.39, 27.23], [4.72, 7.62, 27.54], [6.43, 8.21, 27.43], [-1.66, 8.91, 26.35], [-2.12, 6.96, 25.9], [5.03, 6.73, 25.71], [3.49, 7.13, 33.99], [3.06, 5.33, 34.46], [0.83, 4.54, 34.46], [1.95, 4.94, 33.06], [0.58, 6.09, 32.89], [2.29, 6.7, 32.88], [3.49, 7.12, 31.57], [2.99, 5.3, 31.56], [0.9, 4.57, 31.56], [1.95, 4.94, 30.15], [0.43, 6.04, 30.15], [2.43, 6.75, 30.15], [3.52, 7.06, 28.77], [3.01, 5.27, 28.73], [0.87, 4.53, 28.7], [1.93, 4.99, 27.25], [0.4, 6.06, 27.28], [2.25, 6.72, 27.54], [3.4, 7.41, 26.4], [2.58, 5.88, 25.78], [0.83, 4.61, 25.88], [-0.63, 5.67, 33.99], [-1.07, 3.88, 34.46], [5.99, 3.08, 34.46], [7.1, 3.48, 33.06], [5.73, 4.63, 32.89], [-1.84, 5.24, 32.88], [-0.63, 5.66, 31.57], [-1.14, 3.84, 31.56], [6.06, 3.11, 31.56], [7.1, 3.48, 30.15], [5.59, 4.58, 30.15], [-1.7, 5.29, 30.15], [-0.64, 5.63, 28.7], [-1.12, 3.82, 28.66], [6.06, 3.12, 28.63], [7.2, 3.38, 27.15], [5.58, 4.56, 27.06], [-1.78, 5.21, 27.33], [-0.75, 5.7, 25.97], [-1.14, 3.88, 25.69], [6.26, 2.61, 25.72]], "largest_force_eV_per_A": 0.035}, "run_times": ["structure search with the learned potential PET-MAD and D3 (226 atoms): 657 s on 16 vCPUs (Intel Xeon).", "r²SCAN+rVV10 potentials and edges of a bulk crystal in our DFT code (40 atoms): 15 s on 16 vCPUs (AMD EPYC).", "HSE06 band edges of a bulk crystal in our DFT code (40 atoms): 206 s on 60 vCPUs (AMD EPYC).", "r²SCAN+rVV10 relaxation of a slab in our DFT code, 5 runs (100 to 226 atoms): 194 to 4,600 s each on 16 vCPUs (AMD EPYC, Intel Xeon).", "r²SCAN+rVV10 single point of a slab in our DFT code, 4 runs (100 to 226 atoms): 204 to 5,155 s each on 16 vCPUs (AMD EPYC).", "r²SCAN+rVV10 relaxation of a slab in our DFT code (126 atoms): 209 s on 16 vCPUs (AMD EPYC).", "r²SCAN+rVV10 single point of a slab in our DFT code (126 atoms): 51 s on 16 vCPUs (AMD EPYC)."]}